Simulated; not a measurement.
{"series": "Wet etching by peracetic acid with HF, as an oxidant, with 3 further water molecules: Si–GeH₃, with H or GeH₃ on the centre", "what_changes": "the number of GeH₃ groups on the centre", "about": "These values are gathered from the members' own records, and the series may have further members that aren't given here. A pair of members is compared in the methods that have both. The methods disagree on it if two put it in opposite orders, each by more than any stated margin, and it's otherwise too close to tell if one is within that margin. Signs are counted likewise. A percentage is null where the mean size is within the margin. Agreement between methods doesn't show that they're right.", "quantities": [{"quantity": "the free-energy barrier at 25 °C, in kJ/mol, as the largest rise from the separate reactants, their complex or an intermediate", "methods_and_checks": ["Each cluster is a free molecule, whose name gives the bond that breaks after a dash, or as atoms 1 and 2 of its SMILES, and one step's rate isn't a film's etch rate. The functionals' values are def2-TZVPD single points by PySCF 2.15.1, in SMD water unless another continuum is named, on B3LYP-D4's structures, which a learned potential proposed, and with B3LYP-D4's vibrations. Any CCSD(T) is Psi4 1.11's DLPNO, with MP2's correction to the basis limit and ωB97M-V's solvation. The separate reactants are the cluster alone, and the etchant with its waters, each at 1 mol/L but for water, which is pure. Every method's barrier is along the path whose top is the lowest found by ωB97M-V, though it may start from a minimum beside that path, and every method's highest free energy is on that same path, which needn't be the lowest by the other methods. These calculations missed their check against measurements. ωB97M-V's barriers are 13 kJ/mol (17%) off on average for molecules in water, and order 49 of 53 clearly different pairs rightly, but its differences are about as far off as the measured ones are large. Against films' etch rates it's 27 kJ/mol (30%) off for Si, Ge and their compounds, and 44 (54%) too low for metals' oxides. It orders only 24 of 35 clear pairs of films rightly, and wrongly makes nitride faster than silica in dilute HF, and Ge slower than Si in H₂O₂.", "In our oxidations by peroxides, ωB97M-V is on average 14 kJ/mol (about 12% of the barrier) above CCSD(T) at 100 highest saddles whose O–O is over 1.7 Å, by up to 49, but on average level with it at 292 shorter ones. So a barrier with a long O–O is probably too high, and its choice between two mechanisms with unlike O–O lengths is unreliable.", "The products' complex is the lowest oxidised form that was found, which may lie further steps beyond the last saddle.", "The etchant's parts start together, and the cost of bringing them together from a dilute bath is left out."], "members": [{"member": "SiH₃–GeH₃", "note": "Oxidation in one step. Its zero leaves out the coming together of C₂H₄O₃ and HF from a dilute bath, whose free energy is +7 kJ/mol by ωB97M-V at 1 mol/L, from three waters round each.", "ωB97M-V": 118.4, "PBE0-D3(BJ)": 103.6, "r²SCAN-D4": 77.1, "LC-ωPBE-D3(BJ)": 136.7, "ωB97M-V in C-PCM": 124.6}, {"member": "SiH₂(GeH₃)–GeH₃", "note": "Oxidation in one step. Its zero leaves out the coming together of C₂H₄O₃ and HF from a dilute bath, whose free energy is +7 kJ/mol by ωB97M-V at 1 mol/L, from three waters round each.", "ωB97M-V": 118.7, "PBE0-D3(BJ)": 106.4, "r²SCAN-D4": 81.5, "LC-ωPBE-D3(BJ)": 136.2, "ωB97M-V in C-PCM": 129.3}, {"member": "SiH(GeH₃)₂–GeH₃", "note": "Oxidation in one step. Its zero leaves out the coming together of C₂H₄O₃ and HF from a dilute bath, whose free energy is +7 kJ/mol by ωB97M-V at 1 mol/L, from three waters round each.", "ωB97M-V": 121.5, "PBE0-D3(BJ)": 107.0, "r²SCAN-D4": 78.7, "LC-ωPBE-D3(BJ)": 142.5, "ωB97M-V in C-PCM": 129.9}, {"member": "Si(GeH₃)₃–GeH₃", "note": "Oxidation in one step. Its zero leaves out the coming together of C₂H₄O₃ and HF from a dilute bath, whose free energy is +7 kJ/mol by ωB97M-V at 1 mol/L, from three waters round each.", "ωB97M-V": 125.6, "PBE0-D3(BJ)": 117.1, "r²SCAN-D4": 94.9, "LC-ωPBE-D3(BJ)": 143.0, "ωB97M-V in C-PCM": 129.3}], "agreement": {"margin": 4.0, "all methods": {"on_each_member's_sign": {"agree": 4, "disagree": 0}, "on_each_pair's_order": {"agree": 1, "disagree": 0, "too_close_to_tell": 5}}, "PBE0-D3(BJ) against ωB97M-V": {"on_each_member's_sign": {"agree": 4, "disagree": 0}, "on_each_pair's_order": {"agree": 3, "disagree": 0, "too_close_to_tell": 3}, "mean_difference": -12.5, "mean_absolute_difference_as_percent_of_the_mean_size": 10.3, "mean_absolute_difference_in_changes_between_members_as_percent_of_their_mean_size": 86.5}, "r²SCAN-D4 against ωB97M-V": {"on_each_member's_sign": {"agree": 4, "disagree": 0}, "on_each_pair's_order": {"agree": 3, "disagree": 0, "too_close_to_tell": 3}, "mean_difference": -38.0, "mean_absolute_difference_as_percent_of_the_mean_size": 31.4, "mean_absolute_difference_in_changes_between_members_as_percent_of_their_mean_size": 165.6}, "LC-ωPBE-D3(BJ) against ωB97M-V": {"on_each_member's_sign": {"agree": 4, "disagree": 0}, "on_each_pair's_order": {"agree": 2, "disagree": 0, "too_close_to_tell": 4}, "mean_difference": 18.5, "mean_absolute_difference_as_percent_of_the_mean_size": 15.3, "mean_absolute_difference_in_changes_between_members_as_percent_of_their_mean_size": 47.5}, "ωB97M-V in C-PCM against ωB97M-V": {"on_each_member's_sign": {"agree": 4, "disagree": 0}, "on_each_pair's_order": {"agree": 1, "disagree": 0, "too_close_to_tell": 5}, "mean_difference": 7.23, "mean_absolute_difference_as_percent_of_the_mean_size": 6.0, "mean_absolute_difference_in_changes_between_members_as_percent_of_their_mean_size": 93.9}}}, {"quantity": "the path's highest free energy above the separate reactants at 25 °C, in kJ/mol", "methods_and_checks": ["Each cluster is a free molecule, whose name gives the bond that breaks after a dash, or as atoms 1 and 2 of its SMILES, and one step's rate isn't a film's etch rate. The functionals' values are def2-TZVPD single points by PySCF 2.15.1, in SMD water unless another continuum is named, on B3LYP-D4's structures, which a learned potential proposed, and with B3LYP-D4's vibrations. Any CCSD(T) is Psi4 1.11's DLPNO, with MP2's correction to the basis limit and ωB97M-V's solvation. The separate reactants are the cluster alone, and the etchant with its waters, each at 1 mol/L but for water, which is pure. Every method's barrier is along the path whose top is the lowest found by ωB97M-V, though it may start from a minimum beside that path, and every method's highest free energy is on that same path, which needn't be the lowest by the other methods. These calculations missed their check against measurements. ωB97M-V's barriers are 13 kJ/mol (17%) off on average for molecules in water, and order 49 of 53 clearly different pairs rightly, but its differences are about as far off as the measured ones are large. Against films' etch rates it's 27 kJ/mol (30%) off for Si, Ge and their compounds, and 44 (54%) too low for metals' oxides. It orders only 24 of 35 clear pairs of films rightly, and wrongly makes nitride faster than silica in dilute HF, and Ge slower than Si in H₂O₂.", "In our oxidations by peroxides, ωB97M-V is on average 14 kJ/mol (about 12% of the barrier) above CCSD(T) at 100 highest saddles whose O–O is over 1.7 Å, by up to 49, but on average level with it at 292 shorter ones. So a barrier with a long O–O is probably too high, and its choice between two mechanisms with unlike O–O lengths is unreliable.", "The products' complex is the lowest oxidised form that was found, which may lie further steps beyond the last saddle.", "The etchant's parts start together, and the cost of bringing them together from a dilute bath is left out."], "members": [{"member": "SiH₃–GeH₃", "ωB97M-V": 118.4, "PBE0-D3(BJ)": 103.6, "r²SCAN-D4": 77.1, "LC-ωPBE-D3(BJ)": 136.7, "ωB97M-V in C-PCM": 124.6}, {"member": "SiH₂(GeH₃)–GeH₃", "ωB97M-V": 118.7, "PBE0-D3(BJ)": 106.4, "r²SCAN-D4": 81.5, "LC-ωPBE-D3(BJ)": 136.2, "ωB97M-V in C-PCM": 129.3}, {"member": "SiH(GeH₃)₂–GeH₃", "ωB97M-V": 121.5, "PBE0-D3(BJ)": 107.0, "r²SCAN-D4": 78.7, "LC-ωPBE-D3(BJ)": 142.5, "ωB97M-V in C-PCM": 129.9}, {"member": "Si(GeH₃)₃–GeH₃", "ωB97M-V": 125.6, "PBE0-D3(BJ)": 117.1, "r²SCAN-D4": 94.9, "LC-ωPBE-D3(BJ)": 143.0, "ωB97M-V in C-PCM": 129.3}], "agreement": {"margin": 4.0, "all methods": {"on_each_member's_sign": {"agree": 4, "disagree": 0}, "on_each_pair's_order": {"agree": 1, "disagree": 0, "too_close_to_tell": 5}}, "PBE0-D3(BJ) against ωB97M-V": {"on_each_member's_sign": {"agree": 4, "disagree": 0}, "on_each_pair's_order": {"agree": 3, "disagree": 0, "too_close_to_tell": 3}, "mean_difference": -12.5, "mean_absolute_difference_as_percent_of_the_mean_size": 10.3, "mean_absolute_difference_in_changes_between_members_as_percent_of_their_mean_size": 86.5}, "r²SCAN-D4 against ωB97M-V": {"on_each_member's_sign": {"agree": 4, "disagree": 0}, "on_each_pair's_order": {"agree": 3, "disagree": 0, "too_close_to_tell": 3}, "mean_difference": -38.0, "mean_absolute_difference_as_percent_of_the_mean_size": 31.4, "mean_absolute_difference_in_changes_between_members_as_percent_of_their_mean_size": 165.6}, "LC-ωPBE-D3(BJ) against ωB97M-V": {"on_each_member's_sign": {"agree": 4, "disagree": 0}, "on_each_pair's_order": {"agree": 2, "disagree": 0, "too_close_to_tell": 4}, "mean_difference": 18.5, "mean_absolute_difference_as_percent_of_the_mean_size": 15.3, "mean_absolute_difference_in_changes_between_members_as_percent_of_their_mean_size": 47.5}, "ωB97M-V in C-PCM against ωB97M-V": {"on_each_member's_sign": {"agree": 4, "disagree": 0}, "on_each_pair's_order": {"agree": 1, "disagree": 0, "too_close_to_tell": 5}, "mean_difference": 7.23, "mean_absolute_difference_as_percent_of_the_mean_size": 6.0, "mean_absolute_difference_in_changes_between_members_as_percent_of_their_mean_size": 93.9}}}]}